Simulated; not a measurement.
{"formula": "CaLaCuGe3", "space_group": "Fmmm", "property": "plasma frequency and Fermi velocity", "method": {"name": "r²SCAN", "program": "The DFT code and BoltzTraP2 26.3.1", "known_error": "In our tests on 28 metals, its plasma frequencies missed the measured ones by 13% in the median and were mostly too high, most of all in the magnets Fe and FeSn, at 1.7 and 2.6 times the measured."}, "notes": ["BoltzTraP2 interpolated the bands from 320 irreducible k-points. The sums over the Fermi surface are at 300 K, without spin–orbit coupling. The plasma frequency is Drude's, unscreened. All electrons are taken to have one mean free path λ, which isn't calculated. Correlations that make electrons heavier are left out."], "structure": {"cell": {"a": 8.371, "b": 8.763, "c": 14.424}, "sites": [["Ca", "8f", 0.25, 0.25, 0.25], ["La", "8h", 0, 0.2426, 0], ["Cu", "8i", 0, 0, 0.3324], ["Ge", "8i", 0, 0, 0.1714], ["Ge", "16n", 0.241, 0, 0.4139]], "relaxed_in": "r²SCAN", "starting_structure": "a guess, made by putting other elements into another crystal's structure, and relaxing or resizing it with learned potentials"}, "values": {"plasma_frequency_eV": 3.15, "rms_fermi_velocity_1e5_m_per_s": 4.6, "resistivity_times_mean_free_path_1e-16_ohm_m2": 24.5, "lowest_plasma_frequency_eV": 2.15, "highest_plasma_frequency_eV": 3.74, "resistivity_times_mean_free_path_along_best_axis_1e-16_ohm_m2": 17.4, "resistivity_times_mean_free_path_along_worst_axis_1e-16_ohm_m2": 47.9}, "ground_state": {"method": "r²SCAN", "program": "dft", "energy_above_hull_meV_per_atom": 2, "magnetic_order": "none"}, "notes_on_the_results": {"notes": ["The plasma frequency is 3.74 eV along c, 3.34 along a and 2.15 along b, with a root mean square of 3.15. On their own k-mesh, these sums have 0.40 states per eV and atom at the Fermi level.", "The resistivity times λ is 17.4 × 10⁻¹⁶ Ω m² along c, 22.5 along a and 47.9 along b, with a harmonic mean of 24.5."]}, "run_times": {"this_property": ["r²SCAN single point with band energies, 5 runs (12 atoms, 192 k-points): from 14 s (bands at 62 k-points) to 39 s (bands at 320 k-points) on 16 vCPUs (AMD EPYC), summing to 2.3 min.", "BoltzTraP2, band interpolation and Boltzmann transport, 3 runs (12 atoms, 5 bands): from 3 s (62 irreducible k-points) to 3 s (320 irreducible k-points) on 4 vCPUs (Intel Xeon), summing to 9 s.", "Together these used 38 vCPU-minutes."]}}